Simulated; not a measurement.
{"formula": "RhSi3P3", "space_group": "P2_1", "property": "orbital make-up of the electronic states", "method": {"name": "r²SCAN, with Löwdin's projections of the states", "program": "our DFT code", "known_error": "In our tests on 61 crystals, our DFT code and VASP agreed within 0.05 eV on a centre and 1 point on a share nine times in ten, but another choice of orbitals often changes a share by 10 to 60% of itself, and typically moves a centre by 0.1 eV, or by 0.3 for an early metal's d and 0.7 for a metal's p."}, "notes": ["Our DFT code projects the states on free atoms' orbitals, made orthogonal by Löwdin's method, and our own script averages over energy, so counts and shares are approximate.", "A shell's centre is the mean energy of the middle 80% of its filled states, over all its element's atoms, and its marks are the means around their 10% and 90% points. Its count includes its share of the bonds, so a formally empty shell has one too.", "Energies are from the valence-band top, and states are counted down to −12 eV, or −17 for Si 3p and P 3p. A shell may have gaps between its marks, so its centre is a mean and needn't be a level. Weight in a distant band can pull a mark far out, and the centre too.", "The shares of the highest filled and the lowest empty state are means over any states that are degenerate with them. Those within 0.3 eV can differ, since a flatter band nearby can outweigh that state.", "The rest of the states lies in shells that aren't named, such as most elements' outer s, or in no orbital, as between the atoms. At the lowest empty state it is so large that the named shells are a poor description. Most metals' empty p shells aren't projected on, so their neighbours' counts and shares take in part of that weight.", "The remaining notes are on the crystal's structure and ground state.", "The gap in r²SCAN is typically 20 to 30% too narrow, by our tests."], "caution": "The crystal's structure or ground state is in some doubt; see the notes after the results.", "structure": {"cell": {"a": 6.065, "b": 5.865, "c": 13.061, "beta": 90.02}, "sites": [["Rh", "2a", 0.012, 0, 0.3795], ["Rh", "2a", 0.4849, 0.0705, 0.8796], ["Si", "2a", 0.0626, 0.531, 0.9299], ["Si", "2a", 0.0849, 0.3751, 0.4515], ["Si", "2a", 0.1604, 0.5019, 0.1821], ["Si", "2a", 0.3739, 0.9655, 0.715], ["Si", "2a", 0.3719, 0.9456, 0.4279], ["Si", "2a", 0.4683, 0.9487, 0.1727], ["P", "2a", 0.0305, 0.1123, 0.6747], ["P", "2a", 0.1133, 0.1436, 0.9267], ["P", "2a", 0.1304, 0.1136, 0.2111], ["P", "2a", 0.3589, 0.5785, 0.6814], ["P", "2a", 0.4034, 0.6869, 0.9476], ["P", "2a", 0.4386, 0.5535, 0.4301]], "relaxed_in": "r²SCAN", "starting_structure": "a guess, made by putting other elements into another crystal's structure, and relaxing or resizing it with learned potentials"}, "values": {"filled_shells": {"Rh 4d": {"electrons_per_atom": 8.3, "centre_eV": -2.85, "lower_mark_eV": -5.2, "upper_mark_eV": -1.2}, "Si 3p": {"electrons_per_atom": 2.5, "centre_eV": null, "lower_mark_eV": null, "upper_mark_eV": -1.0}, "P 3p": {"electrons_per_atom": 3.6, "centre_eV": -3.77, "lower_mark_eV": -7.9, "upper_mark_eV": -0.9}}, "shares_within_0.3_eV_of_the_valence_band_top_percent": {"P 3p": 48, "Si 3p": 29, "Rh 4d": 11, "the rest": 12}, "shares_within_0.3_eV_of_the_conduction_band_bottom_percent": {"Si 3p": 29, "P 3p": 18, "Rh 4d": 17, "the rest": 36}, "shares_of_the_highest_filled_state_percent": {"P 3p": 49, "Si 3p": 31, "Rh 4d": 9, "the rest": 11}, "shares_of_the_lowest_empty_state_percent": {"Si 3p": 28, "Rh 4d": 16, "P 3p": 14, "the rest": 42}}, "ground_state": {"method": "r²SCAN", "program": "our DFT code", "energy_above_hull_meV_per_atom": 26, "magnetic_order": "none"}, "notes_on_the_results": {"notes": ["Part of Si 3p lies far down, among the s bands, which pull its lower mark down to −11.1 eV, and can pull its centre too, which comes out at −4.31 eV, so neither is given as a value.", "The remaining notes are on the crystal's structure and ground state.", "The crystal lies 26 meV per atom above another structure of this formula, one from our own calculations in space group Cm."]}, "run_times": {"this_property": ["Our DFT code, r²SCAN single point with density of states (28 atoms, 60 k-points, 450-point k-mesh for the density of states): 1.7 min on 16 vCPUs (AMD EPYC)."]}}